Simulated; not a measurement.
{"series": "Single impacts of Ar at 15 eV on Si(100), along the normal, aimed at a point 0.1 Å from the highest atom", "what_changes": "the surface's ending or coverage, and with it the atoms at the aim", "about": "These values are gathered from the members' own records, and the series may have further members that aren't given here. A pair of members is compared in the methods that have both. The methods disagree on it if two put it in opposite orders, each by more than any stated margin, and it's otherwise too close to tell if one is within that margin. Signs are counted likewise. A percentage is null where the mean size is within the margin. Agreement between methods doesn't show that they're right.", "quantities": [{"quantity": "the share of its energy that the projectile takes away, in %", "methods_and_checks": ["Each value is from one trajectory of a neutral atom into a slab at rest, by Born–Oppenheimer dynamics in VASP in the functional that is named. It hasn't been checked against measurements. The periodic cells are small, which can change what leaves and the damage. Such cells were tested against much larger ones with Ar, on a learned potential. Where either cell lost an atom off its top, both lost as many in about 70%. The counts of broken bonds differed by 28% of their mean. Bonds are judged by distance."], "members": [{"member": "Si(100)-(2×1), with one Br on each dimer atom", "note": "In r²SCAN: The Ar is reflected, and keeps 2.92 eV (19.5% of its energy). Nothing else leaves within 566 fs. No bond is left broken or new.", "r²SCAN": 19.5}, {"member": "Si(100)-(2×1), with one Cl on each dimer atom", "note": "In r²SCAN: The Ar is reflected, and keeps 0.38 eV (2.5% of its energy). Nothing else leaves within 386 fs. No bond is left broken or new.", "r²SCAN": 2.5}, {"member": "Si(100)-(2×1), with one F on each dimer atom", "note": "In r²SCAN: The Ar is reflected, and keeps 0.48 eV (3.2% of its energy). Nothing else leaves within 535 fs. Once relaxed, atoms of the slab that have moved by over 1 Å: 1 F (it began 1.5 Å above the host's top). The furthest move is 5.63 Å. Bonds between its remaining atoms that are broken: 1 Si–F. New ones: 1 Si–F (1.96 Å). Its own record lists a doubt.", "r²SCAN": 3.2}, {"member": "bare Si(100), with buckled dimers (p(2×2)), after adding 10.2 Cl per nm²", "note": "In r²SCAN: The Ar is reflected, but lacks 0.01 eV along the normal to get away, and so would fall back, which wasn't followed. Nothing else leaves within 638 fs. Once relaxed, atoms of the slab that have moved by over 1 Å: 4 Si and 2 Cl (the deepest began 4.3 Å beneath the host's top). The furthest move is 4.87 Å. Bonds between its remaining atoms that are broken: 2 Si–Si and 1 Si–Cl. New ones: 1 Si–Si and 1 Si–Cl (2.08 to 2.45 Å).", "r²SCAN": 0.0}, {"member": "bare Si(100), with buckled dimers (p(2×2)), after adding 13.5 F per nm²", "note": "In r²SCAN: The Ar is reflected, and keeps 0.59 eV (3.9% of its energy). Nothing else leaves within 534 fs. Once relaxed, atoms of the slab that have moved by over 1 Å: 1 F (it began 1.0 Å above the host's top). The furthest move is 8.44 Å. Bonds between its remaining atoms that are broken: 1 Si–F. New ones: 1 Si–F (1.84 Å). Its own record lists a doubt.", "r²SCAN": 3.9, "PBEsol": 4.9, "RPBE": 7.5}]}, {"quantity": "the projectile's greatest depth beneath the top layer of Si atoms, in Å", "methods_and_checks": ["Each value is from one trajectory of a neutral atom into a slab at rest, by Born–Oppenheimer dynamics in VASP in the functional that is named. It hasn't been checked against measurements. That layer's height is the one above which the slab at rest has about one such atom per 30 Å²."], "members": [{"member": "Si(100)-(2×1), with one Br on each dimer atom", "note": "Its highest Si, which is bonded to 3 Si and 1 Br, lies 0.0 Å above that layer, and its highest atom of any kind 2.1 Å.", "r²SCAN": -3.64}, {"member": "Si(100)-(2×1), with one Cl on each dimer atom", "note": "Its highest Si, which is bonded to 3 Si and 1 Cl, lies 0.0 Å above that layer, and its highest atom of any kind 1.9 Å.", "r²SCAN": -3.3}, {"member": "Si(100)-(2×1), with one F on each dimer atom", "note": "Its highest Si, which is bonded to 3 Si and 1 F, lies 0.0 Å above that layer, and its highest atom of any kind 1.5 Å. Its own record lists a doubt.", "r²SCAN": -1.94}, {"member": "bare Si(100), with buckled dimers (p(2×2)), after adding 10.2 Cl per nm²", "note": "Its highest Si, which is bonded to 1 Si and 3 Cl, lies 2.8 Å above that layer, and its highest atom of any kind 3.8 Å.", "r²SCAN": -5.19}, {"member": "bare Si(100), with buckled dimers (p(2×2)), after adding 13.5 F per nm²", "note": "Its highest Si, which is bonded to 2 Si and 2 F, lies 0.2 Å above that layer, and its highest atom of any kind 1.2 Å. Its own record lists a doubt.", "r²SCAN": -1.04, "PBEsol": -0.96, "RPBE": -1.22}]}, {"quantity": "the greatest kinetic energy of any of the slab's atoms, in eV", "methods_and_checks": ["Each value is from one trajectory of a neutral atom into a slab at rest, by Born–Oppenheimer dynamics in VASP in the functional that is named. It hasn't been checked against measurements."], "members": [{"member": "Si(100)-(2×1), with one Br on each dimer atom", "r²SCAN": 8.19}, {"member": "Si(100)-(2×1), with one Cl on each dimer atom", "r²SCAN": 6.53}, {"member": "Si(100)-(2×1), with one F on each dimer atom", "note": "Its own record lists a doubt.", "r²SCAN": 6.25}, {"member": "bare Si(100), with buckled dimers (p(2×2)), after adding 10.2 Cl per nm²", "r²SCAN": 12.02}, {"member": "bare Si(100), with buckled dimers (p(2×2)), after adding 13.5 F per nm²", "note": "Its own record lists a doubt.", "r²SCAN": 9.78, "PBEsol": 10.06, "RPBE": 9.51}]}, {"quantity": "the potential energy at the step with the greatest force on the projectile, in eV", "methods_and_checks": ["Single points in VASP on structures from one r²SCAN trajectory for each member, counted from the slab at rest and the projectile far away. All the methods share those structures, and what an impact leaves is partly chance, so their agreement doesn't make a jump between members a trend. No such energy has been checked against a measurement."], "members": [{"member": "Si(100)-(2×1), with one Br on each dimer atom", "r²SCAN": 10.78, "r²SCAN+rVV10": 10.67, "PBEsol": 10.1, "RPBE": 10.91}, {"member": "Si(100)-(2×1), with one Cl on each dimer atom", "r²SCAN": 8.42, "r²SCAN+rVV10": 8.33, "PBEsol": 7.83, "RPBE": 8.54}, {"member": "Si(100)-(2×1), with one F on each dimer atom", "note": "Its own record lists a doubt.", "r²SCAN": 6.58, "r²SCAN+rVV10": 6.5, "PBEsol": 6.25, "RPBE": 6.86}, {"member": "bare Si(100), with buckled dimers (p(2×2)), after adding 10.2 Cl per nm²", "r²SCAN": 7.4, "r²SCAN+rVV10": 7.32, "PBEsol": 6.83, "RPBE": 7.5}, {"member": "bare Si(100), with buckled dimers (p(2×2)), after adding 13.5 F per nm²", "note": "Its own record lists a doubt.", "r²SCAN": 5.89, "r²SCAN+rVV10": 5.8, "PBEsol": 5.58, "RPBE": 6.2}], "agreement": {"margin": 0.2, "all methods": {"on_each_member's_sign": {"agree": 5, "disagree": 0}, "on_each_pair's_order": {"agree": 10, "disagree": 0}}, "r²SCAN+rVV10 against r²SCAN": {"on_each_member's_sign": {"agree": 5, "disagree": 0}, "on_each_pair's_order": {"agree": 10, "disagree": 0}, "mean_difference": -0.09, "mean_absolute_difference_as_percent_of_the_mean_size": 1.2, "mean_absolute_difference_in_changes_between_members_as_percent_of_their_mean_size": 0.6}, "PBEsol against r²SCAN": {"on_each_member's_sign": {"agree": 5, "disagree": 0}, "on_each_pair's_order": {"agree": 10, "disagree": 0}, "mean_difference": -0.496, "mean_absolute_difference_as_percent_of_the_mean_size": 6.3, "mean_absolute_difference_in_changes_between_members_as_percent_of_their_mean_size": 8.6}, "RPBE against r²SCAN": {"on_each_member's_sign": {"agree": 5, "disagree": 0}, "on_each_pair's_order": {"agree": 10, "disagree": 0}, "mean_difference": 0.188, "mean_absolute_difference_as_percent_of_the_mean_size": 2.4, "mean_absolute_difference_in_changes_between_members_as_percent_of_their_mean_size": 5.0}}}, {"quantity": "the lasting energy of the relaxed slab and of all that left it, in eV", "methods_and_checks": ["Single points in VASP on structures from one r²SCAN trajectory for each member, counted from the slab at rest and the projectile far away. All the methods share those structures, and what an impact leaves is partly chance, so their agreement doesn't make a jump between members a trend. No such energy has been checked against a measurement. The periodic cells are small, which can change what leaves and the damage. Such cells were tested against much larger ones with Ar, on a learned potential. Where either cell lost an atom off its top, both lost as many in about 70%. The counts of broken bonds differed by 28% of their mean. Bonds are judged by distance."], "members": [{"member": "Si(100)-(2×1), with one Br on each dimer atom", "note": "No bond is left broken or new."}, {"member": "Si(100)-(2×1), with one Cl on each dimer atom", "note": "No bond is left broken or new."}, {"member": "Si(100)-(2×1), with one F on each dimer atom", "note": "One k-point couples the damage to its periodic images, so each method's value includes +0.04 eV, by which a shifted 2×2 mesh changes r²SCAN's on the same structures. Its own record lists a doubt.", "r²SCAN": 3.84, "r²SCAN+rVV10": 3.76, "PBEsol": 3.31, "RPBE": 3.8}, {"member": "bare Si(100), with buckled dimers (p(2×2)), after adding 10.2 Cl per nm²", "note": "One k-point couples the damage to its periodic images, so each method's value includes +0.14 eV, by which a shifted 2×2 mesh changes r²SCAN's on the same structures.", "r²SCAN": 3.71, "r²SCAN+rVV10": 3.64, "PBEsol": 3.37, "RPBE": 3.84}, {"member": "bare Si(100), with buckled dimers (p(2×2)), after adding 13.5 F per nm²", "note": "One k-point couples the damage to its periodic images, so each method's value includes +0.03 eV, by which a shifted 2×2 mesh changes r²SCAN's on the same structures. Its own record lists a doubt.", "r²SCAN": 3.63, "r²SCAN+rVV10": 3.58, "PBEsol": 3.23, "RPBE": 3.64}], "agreement": {"margin": 0.3, "all methods": {"on_each_member's_sign": {"agree": 3, "disagree": 0}, "on_each_pair's_order": {"agree": 0, "disagree": 0, "too_close_to_tell": 3}}, "r²SCAN+rVV10 against r²SCAN": {"on_each_member's_sign": {"agree": 3, "disagree": 0}, "on_each_pair's_order": {"agree": 0, "disagree": 0, "too_close_to_tell": 3}, "mean_difference": -0.0667, "mean_absolute_difference_as_percent_of_the_mean_size": 1.8, "mean_absolute_difference_in_changes_between_members_as_percent_of_their_mean_size": null}, "PBEsol against r²SCAN": {"on_each_member's_sign": {"agree": 3, "disagree": 0}, "on_each_pair's_order": {"agree": 0, "disagree": 0, "too_close_to_tell": 3}, "mean_difference": -0.423, "mean_absolute_difference_as_percent_of_the_mean_size": 11.4, "mean_absolute_difference_in_changes_between_members_as_percent_of_their_mean_size": null}, "RPBE against r²SCAN": {"on_each_member's_sign": {"agree": 3, "disagree": 0}, "on_each_pair's_order": {"agree": 0, "disagree": 0, "too_close_to_tell": 3}, "mean_difference": 0.0333, "mean_absolute_difference_as_percent_of_the_mean_size": 1.6, "mean_absolute_difference_in_changes_between_members_as_percent_of_their_mean_size": null}}}]}